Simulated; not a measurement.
{"property": "cleavage with guests", "host": "Cu", "host_structure": "fcc", "plane": "(1 0 0)", "guest": "As on Cu sites", "coverage": "3.92 per nm², which is 1 in 4 of the plane's own cells", "series": ["The cleavage of fcc Cu on (1 0 0), with guests on Cu sites, 1 in 4 cells", "The cleavage of fcc Cu on (1 0 0), with As on Cu sites"], "definition": "The guests lie in an ordered sheet at the cut. The work of separation is the energy to part the crystal at a cut, per unit area, and so is the sum of the two new faces' energies. The rigid one moves the two sides apart with no atom relaxed, and the traction is its slope with the opening. The relaxed work's change for each guest is the guest's energy on the new face less that in the crystal, which is the segregation energy in Rice and Wang's theory of embrittlement. A negative one weakens the crystal. The number of guests is fixed, as in a fast fracture, and every cell is neutral. The relaxed work takes them from their lowest form in the crystal to their lowest on a face, and the rigid one parts the crystal as it has relaxed around them. The rigid values are those of one cut. The cut one layer further along, or one that leaves the guests on the other half, can be weaker. Other defects of the same atoms in the crystal, such as an interstitial guest beside a vacancy, weren't searched, and may be lower. The z axis is the plane's normal, so a slab's upper face is (1 0 0).", "method": "r²SCAN in VASP 6.6.1 (a patched build), on 32 sites that are 14.3 Å thick, in a cell of 5.05 × 5.05 Å, with about 12.5 Å of vacuum once they're apart. The learned potential PET-MAD ranked the plane's cuts, of which r²SCAN's lowest was taken, and searched the clean faces for a reconstruction in this cell. It then relaxed the guest from the faces' outermost Cu sites, and from each sort of Cu site in the crystal, in 22 relaxations. r²SCAN relaxed the lowest forms, and every value and structure here is DFT's. In the crystal the plane's lattice and the cell's lean were held, and its height relaxed on the coarser mesh, so the traction at no opening isn't quite zero. The guest was given no moment of its own in its relaxations. Proposed forms in which a layer peels off, or a whole dense plane of a clean face slides onto other sites, were left out, since in a metastable crystal they begin another phase. The slab's middle, with 8 of its atoms, was held as in the crystal. The rest was relaxed on 36 k-points, and the energy is on 121 k-points, with Methfessel–Paxton smearing of 0.3 eV and, where its faces differ, a dipole correction. A relaxation had that only if the slab has a gap and its two vacuum levels differ by over 1 eV. The closed cell has the same points in the plane, and its cut was opened by lengthening its third vector, with fewer points along that as it opens, which can move the curve's tail by up to 3% of the work. All values are from plane waves to 600 eV and the PAW datasets Cu_GW and As_d. Stresses were corrected for the basis's Pulay stress. The clean cells were run without spin. PBEsol, RPBE and r²SCAN+rVV10 repeated the key energies, and the traction at r²SCAN's peak, as single points on its structures, strained to their own lattices, but for r²SCAN+rVV10, which is on r²SCAN's. The other functionals had the starting moments of r²SCAN's magnetic states, and tried no others. Bader's charges are from critic2. Neighbours are listed out to 3.08 Å, or to 1.22 times the nearest one's distance if that is more, and gaps are those on the k-mesh. There is no spin–orbit coupling, zero-point motion or temperature.", "known_errors": "On the cases calculated so far, the main method missed its check against published measurements, most of them taken from abstracts or at second hand: against solutes' measured enthalpies of segregation to elements' surfaces, the sign was right in 63 of 69. The size was off by 85% (0.33 eV) at the median of 30, and typically 1.7 times the measured one, and the order was right in 87% of the pairs whose measurements differ by over 30%. In a few tests, a finer k-mesh, a thicker slab or single points in a second code, our DFT code, moved a guest's change in the relaxed work by about 0.01 eV, or under 1% of its cell's work. A harder search of 9 random cases moved none by over 0.01 eV. Those forms are included, but a face, or a guest on a site, may have a lower one too. The changes in the rigid work and the traction depend far more on the guest's form, and on how it lies to the cut: with N in AlN, two equally low forms give the first as 0.0 and −1.0 eV. ", "change_in_the_relaxed_work_eV_per_guest": {"r2SCAN": -1.22, "PBEsol": -1.11, "RPBE": -0.94, "r2SCAN+rVV10": -1.24}, "agreement_on_that_change": "The methods agree on the sign. They span 0.3 eV, or 27% of their mean size.", "change_in_the_relaxed_work_percent": {"r2SCAN": -22.0, "PBEsol": -19.1, "RPBE": -22.5, "r2SCAN+rVV10": -19.1}, "change_in_the_rigid_work_eV_per_guest": {"r2SCAN": -1.14, "PBEsol": -1.03, "RPBE": -0.89, "r2SCAN+rVV10": -1.14}, "change_in_the_peak_traction_percent": {"r2SCAN": -20.3, "PBEsol": -17.4, "RPBE": -18.7, "r2SCAN+rVV10": -19.1}, "agreement_on_the_traction's_change": "The methods agree on the sign. They span 2.9 percentage points, or 15% of their mean size.", "relaxed_work_of_separation_J_per_m2": {"with_guests": {"r2SCAN": 2.71, "PBEsol": 2.95, "RPBE": 1.928, "r2SCAN+rVV10": 3.29}, "clean": {"r2SCAN": 3.48, "PBEsol": 3.64, "RPBE": 2.49, "r2SCAN+rVV10": 4.07}}, "peak_traction_GPa": {"with_guests": {"r2SCAN": 18.8, "PBEsol": 20.6, "RPBE": 14.8, "r2SCAN+rVV10": 20.4}, "clean": {"r2SCAN": 23.5, "PBEsol": 24.9, "RPBE": 18.2, "r2SCAN+rVV10": 25.2}}, "cut": {"bonds_broken_in_the_cell": "16 Cu–Cu of 2.53 Å", "outermost_atoms": "4 Cu on both faces", "gap_between_its_atomic_planes_ang": 1.79}, "perfect_crystal_r2SCAN": {"space_group": "Fm-3m (225)", "conventional_cell_to_which_the_indices_refer": {"a_ang": 3.573}, "atoms": [{"element": "Cu", "neighbours_ang": "12 Cu at 2.527", "bader_charge_e": 0.0}]}, "guest_in_the_crystal_r2SCAN": {"distance_from_the_cut's_middle_ang": 0.93, "neighbours_ang": "4 Cu at 2.527, 8 Cu at 2.592", "bader_charge_e": -0.34, "expansion_along_the_normal_on_the_coarser_mesh_ang": 0.19, "that_on_the_finer_mesh_estimated_from_its_remaining_stress_ang": 0.17, "starts_on_the_coarser_mesh": [{"start": "one of the search's", "ended": "as the one given"}], "structure": {"cell_ang": [[5.053, 0.0, 0.0], [0.0, 5.053, 0.0], [0.0, 0.0, 14.486]], "atoms_ang": ["Cu 1.275 1.275 0.956", "Cu 2.527 2.527 2.752", "Cu 3.788 3.788 4.550", "Cu 5.053 5.053 6.338", "Cu 6.319 6.319 8.126", "Cu 7.580 7.580 9.923", "Cu 8.831 8.831 11.720", "Cu 1.275 3.778 0.956", "Cu 2.527 5.053 2.754", "Cu 3.788 6.319 4.550", "Cu 5.053 7.580 6.338", "Cu 6.319 8.842 8.126", "Cu 7.580 10.107 9.921", "Cu 8.831 11.382 11.720", "Cu 10.107 12.634 13.581", "Cu 3.778 1.275 0.956", "Cu 5.053 2.527 2.754", "Cu 6.319 3.788 4.550", "Cu 7.580 5.053 6.338", "Cu 8.842 6.319 8.126", "Cu 10.107 7.580 9.921", "Cu 11.382 8.831 11.720", "Cu 12.634 10.107 13.581", "Cu 3.778 3.778 0.956", "Cu 5.053 5.053 2.773", "Cu 6.319 6.319 4.550", "Cu 7.580 7.580 6.338", "Cu 8.842 8.842 8.126", "Cu 10.107 10.107 9.903", "Cu 11.382 11.382 11.720", "Cu 12.634 12.634 13.581", "As 10.107 10.107 13.581"]}}, "guest_on_a_face_r2SCAN": {"face": "upper", "height_over_the_host's_outermost_atom_ang": 0.22, "neighbours_ang": "4 Cu at 2.536, 4 Cu at 2.672", "bader_charge_e": -0.39, "work_function_eV": {"upper_face": 4.46, "lower_face": 4.53}, "starts_on_the_coarser_mesh": [{"start": "one of the search's", "ended": "as the one given"}], "structure": {"cell_ang": [[5.053, 0.0, 0.0], [0.0, 5.053, 0.0], [0.0, 0.0, 25.0]], "atoms_ang": ["Cu 1.265 1.265 6.301", "Cu 2.526 2.527 8.029", "Cu 3.788 3.788 9.823", "Cu 5.053 5.053 11.610", "Cu 6.317 6.317 13.397", "Cu 7.580 7.580 15.216", "Cu 8.856 8.856 16.984", "Cu 1.265 3.788 6.301", "Cu 2.526 5.053 8.028", "Cu 3.788 6.318 9.823", "Cu 5.053 7.580 11.610", "Cu 6.317 8.843 13.397", "Cu 7.580 10.107 15.179", "Cu 8.856 11.358 16.984", "Cu 10.107 12.633 18.767", "Cu 3.788 1.265 6.301", "Cu 5.053 2.527 8.028", "Cu 6.318 3.788 9.823", "Cu 7.580 5.053 11.610", "Cu 8.843 6.317 13.397", "Cu 10.107 7.580 15.179", "Cu 11.357 8.856 16.984", "Cu 12.633 10.107 18.767", "Cu 3.788 3.788 6.301", "Cu 5.053 5.053 8.034", "Cu 6.318 6.318 9.823", "Cu 7.580 7.580 11.610", "Cu 8.843 8.843 13.397", "Cu 10.107 10.107 15.170", "Cu 11.357 11.358 16.984", "Cu 12.633 12.633 18.682", "As 10.107 10.107 18.987"]}}, "clean_slab_r2SCAN": {"work_function_eV": 4.56, "largest_move_from_the_crystal's_sites_ang": 0.03}, "rigid_opening_with_guests_r2SCAN": {"columns": ["opening_ang", "energy_J_per_m2", "traction_GPa"], "rows": ["0 | 0.0 | 0.65", "0.25 | 0.223 | 14.7", "0.45 | 0.564 | 18.4", "0.54 | 0.732 | 18.8", "0.65 | 0.937 | 18.4", "0.9 | 1.371 | 16.0", "1.4 | 2.012 | 9.88", "2.2 | 2.521 | 3.86", "apart | 2.8 | –"]}, "rigid_opening_clean_r2SCAN": {"columns": ["opening_ang", "energy_J_per_m2", "traction_GPa"], "rows": ["0 | 0.0 | 0.1", "0.25 | 0.249 | 17.7", "0.45 | 0.664 | 22.7", "0.58 | 0.967 | 23.5", "0.65 | 1.13 | 23.3", "0.9 | 1.684 | 20.7", "1.4 | 2.515 | 12.8", "2.2 | 3.167 | 4.8", "apart | 3.513 | –"]}, "run_times": ["r²SCAN relaxation of the crystal, in VASP (1 atoms): 227 s on 16 vCPUs (AMD EPYC).", "a search of cuts and their faces on the learned potential PET-MAD (8 atoms): 60 s on 16 vCPUs (AMD EPYC).", "r²SCAN relaxation of a slab, in VASP (8 atoms): 139 s on 16 vCPUs (AMD EPYC).", "r²SCAN relaxation of a slab, from a shake, in VASP (8 atoms): 301 s on 16 vCPUs (AMD EPYC).", "a search of faces in a wider cell on the learned potential PET-MAD (32 atoms): 388 s on 16 vCPUs (AMD EPYC).", "r²SCAN relaxation of a slab, in VASP, 2 runs (32 atoms): 432 to 767 s each on 32 vCPUs (AMD EPYC, Intel Xeon).", "r²SCAN relaxation of a slab, from a shake, in VASP (32 atoms): 2,096 s on 32 vCPUs (AMD EPYC).", "a search of a guest's sites on the learned potential PET-MAD (32 atoms): 88 s on 16 vCPUs (AMD EPYC).", "r²SCAN single point of the closed cell, in VASP, 3 runs (32 atoms): 682 to 775 s each on 32 vCPUs (AMD EPYC).", "r²SCAN single point of a slab, in VASP, 4 runs (32 atoms): 613 to 1,189 s each on 32 vCPUs (AMD EPYC).", "r²SCAN single point of a partly opened cut, in VASP, 14 runs (32 atoms): 439 to 800 s each on 32 vCPUs (AMD EPYC).", "PBEsol relaxation of the crystal, in VASP (1 atoms): 38 s on 16 vCPUs (AMD EPYC).", "PBEsol single point of the closed cell, in VASP, 2 runs (32 atoms): 429 to 482 s each on 32 vCPUs (AMD EPYC, Intel Xeon).", "PBEsol single point of a slab, in VASP, 4 runs (32 atoms): 492 to 706 s each on 32 vCPUs (AMD EPYC).", "PBEsol single point of a partly opened cut, in VASP, 2 runs (32 atoms): 358 to 432 s each on 32 vCPUs (AMD EPYC, Intel Xeon).", "RPBE relaxation of the crystal, in VASP (1 atoms): 43 s on 16 vCPUs (AMD EPYC).", "RPBE single point of the closed cell, in VASP, 2 runs (32 atoms): 410 to 836 s each on 32 vCPUs (AMD EPYC, Intel Xeon).", "RPBE single point of a slab, in VASP, 4 runs (32 atoms): 493 to 868 s each on 32 vCPUs (AMD EPYC, Intel Xeon).", "RPBE single point of a partly opened cut, in VASP, 2 runs (32 atoms): 307 to 350 s each on 32 vCPUs (AMD EPYC, Intel Xeon).", "r²SCAN+rVV10 single point of the closed cell, in VASP, 2 runs (32 atoms): 552 to 829 s each on 32 vCPUs (AMD EPYC, Intel Xeon).", "r²SCAN+rVV10 single point of a slab, in VASP, 4 runs (32 atoms): 846 to 994 s each on 32 vCPUs (AMD EPYC, Intel Xeon).", "r²SCAN+rVV10 single point of a partly opened cut, in VASP, 2 runs (32 atoms): 601 to 972 s each on 32 vCPUs (AMD EPYC).", "r²SCAN relaxation of the crystal with its guest, in VASP (32 atoms): 445 s on 32 vCPUs (Intel Xeon)."]}